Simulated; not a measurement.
{"property": "nucleation of a metal on a surface: a small cluster, flat against heaped", "metal": "Mn", "atoms": 6, "substrate": "Ta(110)", "series": ["Mn clusters on Ta(110), by the number of atoms", "Clusters of 6 atoms on Ta(110), by the metal", "Clusters of 6 Mn atoms, by the substrate"], "slab": "The slab was cut from the bulk crystal, and its lowest 48 atoms are held. Its cell has 96 atoms.", "method": "Plane-wave PAW DFT, with a dipole correction, a 3×3 k-mesh and 0.15 eV of Gaussian smearing, from which the energies are extrapolated to none. r²SCAN+rVV10 (cutoff 510 eV) chose the structures. RPBE (420 eV) and PBEsol (420 eV) relaxed those again wherever they give a value, with no wider search. Each of these has its own lattice constant. In the DFT code each final energy had a search for lower electronic states with collinear spins, which doesn't try every magnetic order. There is no spin–orbit, zero-point or thermal term, and no vibrations were calculated. The free atom is in each method's lowest state, which needn't be the real atom's.", "search": "The learned potentials PET-MAD-S v1.6.0 and PET-OMat-S v1.0.0 (with D3) relaxed 220 random, grown and altered starts, and any that split or came within 4.3 Å of its periodic image was dropped. r²SCAN+rVV10 at 450 eV on a 2×2 k-mesh shifted off Γ began to relax 25 of their low structures, and went on with 8, of which 4 had the full settings. A potential also chose some of the relaxations' steps, but every structure here ends on DFT's own forces (at most 0.06 eV/Å, or 0.08 in the other relaxed methods).", "definitions": "A cluster is heaped if an atom sits on top of others, or stands over 1.2 Å above one and clearly further from the slab, so an upright one counts. Any other is called flat, and can be tilted, puckered or even three-dimensional. Either may be a saddle. One under which a bond of the slab has parted counts apart, as reacted. Reactions, alloying and defects weren't searched for. But for their difference, the energies are of the lower of flat and heaped, and a positive binding is a gain.", "known_errors": "This method missed our own marks against measurements. In r²SCAN+rVV10, dimers' binding on metals had a median error of 47% (0.09 eV; always guessing the measured median gives 34%), too strong in 6 of 14, with the right sign in 10 of 11 changes over 0.1 eV. Lone atoms' binding, nearly all on metals, had a median error of 26% (0.53 eV; always guessing the measured median gives 15%), too strong in 21 of 26, with the right sign in 48 of 62 changes over 0.1 eV. Whether the flat cluster of six is the lower gave the observed wetting in 50 of 59 pairs, and wrongly said 'wets' in 9 and 'does not wet' in 0, while guessing that metals alone are wetted gets 50. No nitride, silica or passivated face was among these. A search of twice the effort from another seed, on 25 random pairs of this sort, ended over 0.1 eV lower for 8 of 129 structures and as much higher for 1 (by at most 1.2 eV, or 11% of that one's binding against free atoms). It found 6 forms that the first hadn't, and missed 3. With a denser mesh (and a metal one layer thicker) or a wider sheet, the binding per atom of 12 clusters of four against free atoms moved by at most 0.09 eV (2%). Heaped less flat moved by at most 0.11 eV (10% of its mean size), but for one case whose new search missed the lowest heap, by 2.0 eV.", "energies_eV": {"heaped less flat, for the whole cluster (positive if flat is lower)": {"r²SCAN+rVV10": 1.32, "RPBE": 1.0, "PBEsol": 1.13}, "binding per atom, against lone adatoms": {"r²SCAN+rVV10": 0.12, "RPBE": 0.12, "PBEsol": 0.29}, "binding of the last atom, against a lone adatom": {"r²SCAN+rVV10": 0.24, "RPBE": 0.2, "PBEsol": 0.55}, "binding per atom, against free atoms": {"r²SCAN+rVV10": 3.57, "RPBE": 3.13, "PBEsol": 4.1}, "binding against two clusters, of 4 and 2 atoms": {"r²SCAN+rVV10": 0.38, "RPBE": 0.3, "PBEsol": 0.79}, "binding against two clusters, of 3 and 3 atoms": {"r²SCAN+rVV10": 0.35, "RPBE": 0.25, "PBEsol": 0.73}}, "agreement_on_the_sign": {"heaped less flat, for the whole cluster (positive if flat is lower)": "all 3 methods agree", "binding per atom, against lone adatoms": "all 3 methods agree"}, "changes_of_form": ["The methods' values for the flat cluster are of unlike magnetic states, whose atoms' moments sum to 24.8 μB in r²SCAN+rVV10, 22.2 μB in RPBE and 4.0 μB in PBEsol."], "structures_in_r²SCAN+rVV10": {"surface_cell_ang": [[11.41, -8.07], [7.61, 10.76]], "flat": {"shape": "planar", "raised_atoms": 0, "distances_between_neighbours_ang": [2.84, 2.84, 2.85, 2.86, 2.97, 2.97], "each_atom's_nearest_in_the_slab_ang": ["Ta 2.60, Ta 2.69", "Ta 2.62, Ta 2.68, Ta 2.94", "Ta 2.62, Ta 2.69", "Ta 2.60, Ta 2.69", "Ta 2.62, Ta 2.68, Ta 2.94", "Ta 2.60, Ta 2.67"], "heights_over_the_clean_slab's_highest_atom_but_H_ang": [2.06, 2.05, 2.05, 2.06, 2.05, 2.03], "largest_move_of_a_slab_atom_but_H_ang": 0.23, "bader_charge_e": -0.38, "atoms'_Hirshfeld_moments_muB": [4.2, 4.2, 4.0, 4.2, 4.2, 4.1], "moment_of_the_cell_muB": 19.8, "work_function_eV": 4.02, "binding_within_the_cluster_lifted_off_and_frozen_eV": 5.3, "binding_of_that_frozen_cluster_to_the_slab_eV": 16.14, "distance_to_its_periodic_image_ang": 8.4, "atoms_from_its_middle_ang": ["Mn 2.57 -0.49 0.01", "Mn 0.51 -3.13 0.00", "Mn -0.29 -0.40 0.00", "Mn -1.32 2.26 0.01", "Mn -3.12 -0.56 0.00", "Mn 1.65 2.33 -0.02"], "nearest_slab_atoms_ang": ["Ta -2.23 0.88 -2.00", "Ta 1.57 -1.81 -2.00", "Ta 0.68 0.96 -2.01", "Ta 2.62 3.71 -2.09", "Ta -0.32 -4.61 -2.07", "Ta -4.24 -1.84 -2.08", "Ta 3.56 1.00 -2.00", "Ta -0.25 3.69 -2.00", "Ta -1.38 -1.95 -1.91", "Ta 4.43 -1.77 -2.00", "Ta -3.14 3.58 -2.00", "Ta 2.52 -4.48 -1.99", "Ta -5.07 0.88 -1.99"]}, "heaped": {"shape": "three-dimensional", "raised_atoms": 1, "distances_between_neighbours_ang": [2.53, 2.65, 2.71, 2.78, 2.82, 2.82, 2.84, 2.87, 2.91, 3.15], "each_atom's_nearest_in_the_slab_ang": ["Ta 2.59, Ta 2.70, Ta 2.93", "Ta 2.69, Ta 2.70, Ta 2.99", "Ta 3.73", "Ta 2.64, Ta 2.77, Ta 2.94", "Ta 2.63, Ta 2.68", "Ta 2.61, Ta 2.74"], "heights_over_the_clean_slab's_highest_atom_but_H_ang": [2.02, 2.11, 3.82, 2.14, 2.05, 2.08], "largest_move_of_a_slab_atom_but_H_ang": 0.16, "bader_charge_e": -0.31, "atoms'_Hirshfeld_moments_muB": [3.7, 4.1, -4.5, 4.1, 4.0, 4.2], "moment_of_the_cell_muB": 12.1, "work_function_eV": 4.2, "binding_within_the_cluster_lifted_off_and_frozen_eV": 6.63, "binding_of_that_frozen_cluster_to_the_slab_eV": 13.48, "distance_to_its_periodic_image_ang": 8.4, "atoms_from_its_middle_ang": ["Mn 0.37 1.33 -0.35", "Mn -2.43 0.99 -0.26", "Mn -0.58 -0.18 1.45", "Mn 1.17 -1.39 -0.22", "Mn -1.71 -1.79 -0.32", "Mn 3.17 1.04 -0.29"], "nearest_slab_atoms_ang": ["Ta 1.44 2.51 -2.39", "Ta 2.27 -0.29 -2.35", "Ta -2.56 -3.08 -2.44", "Ta -0.63 -0.29 -2.27", "Ta -3.51 -0.36 -2.32", "Ta -1.48 2.48 -2.31", "Ta 4.28 2.43 -2.38", "Ta 0.33 -3.02 -2.31", "Ta 5.13 -0.27 -2.31", "Ta -4.35 2.37 -2.29", "Ta 3.19 -2.95 -2.29"]}}, "lone_adatom": {"binding_against_the_free_atom_eV": {"r²SCAN+rVV10": 3.45, "RPBE": 3.01, "PBEsol": 3.81}, "in_r²SCAN+rVV10": {"each_atom's_nearest_in_the_slab_ang": ["Ta 2.65, Ta 2.65, Ta 3.03, Ta 3.03"], "heights_over_the_clean_slab's_highest_atom_but_H_ang": [2.01], "largest_move_of_a_slab_atom_but_H_ang": 0.07, "bader_charge_e": -0.01, "atoms'_Hirshfeld_moments_muB": [4.2], "moment_of_the_cell_muB": 2.8, "work_function_eV": 4.69}}, "free_atom's_unpaired_electrons": {"r²SCAN+rVV10": 5.0, "RPBE": 5.0, "PBEsol": 5.0}, "clean_slab_in_r²SCAN+rVV10": {"work_function_eV": 4.99}, "other_runs": "Those of the lone adatom, the clean slab and the other references are in this pair's record of two atoms, and each smaller cluster's in its own.", "run_times": ["search for a cluster's structures on the learned potential PET-MAD-S v1.6.0 (102 atoms): 583 s on 8 vCPUs (AMD EPYC).", "search for a cluster's structures on the learned potential PET-OMat-S v1.0.0 (102 atoms): 371 s on 8 vCPUs (AMD EPYC).", "r²SCAN+rVV10 points of a first look at a cluster (first steps chosen on PET-MAD-S v1.6.0, corrected to them), in the DFT code, 11 runs (102 atoms): 1,613 to 5,520 s each on 16 vCPUs (AMD EPYC, AMD EPYC 9755, Intel Xeon, Intel Xeon 6975P-C).", "r²SCAN+rVV10 points of a first look at a cluster (first steps chosen on PET-OMat-S v1.0.0, corrected to them), in the DFT code, 14 runs (102 atoms): 1,090 to 3,386 s each on 16 vCPUs (AMD EPYC, AMD EPYC 9755, Intel Xeon, Intel Xeon Platinum 8375C, Intel Xeon Platinum 8488C).", "r²SCAN+rVV10 points that relax a cluster (first steps chosen on PET-OMat-S v1.0.0, corrected to them), in the DFT code, 8 runs (102 atoms): 721 to 7,370 s each on 16 vCPUs (AMD EPYC, Intel Xeon, Intel Xeon 6975P-C).", "r²SCAN+rVV10 points that relax a cluster, with the search for lower states (first steps chosen on PET-OMat-S v1.0.0, corrected to them), in the DFT code, 4 runs (102 atoms): 2,515 to 15,084 s each on 32 vCPUs (Intel Xeon).", "r²SCAN+rVV10 points that relax a cluster, with the search for lower states, in the DFT code (102 atoms): 6,191 s on 32 vCPUs (AMD EPYC).", "RPBE points that relax a cluster, with the search for lower states (first steps chosen on PET-OMat-S v1.0.0, corrected to them), in the DFT code, 2 runs (102 atoms): 2,116 to 2,458 s each on 32 vCPUs (AMD EPYC).", "PBEsol points that relax a cluster, with the search for lower states (first steps chosen on PET-OMat-S v1.0.0, corrected to them), in the DFT code, 2 runs (102 atoms): 2,298 to 3,613 s each on 32 vCPUs (AMD EPYC).", "r²SCAN+rVV10 single points of a cluster lifted off its slab, with the search for lower states, in the DFT code, 2 runs (6 atoms): 292 to 469 s each on 8 vCPUs (AMD EPYC)."]}